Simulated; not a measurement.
{"formula": "Nd2NF3", "space_group": "C2/m", "property": "effective masses", "method": {"name": "r²SCAN without spin–orbit coupling or phonons, as the bare bands' conductivity masses, averaged over each edge's carriers at 300 K", "program": "Our DFT code and BoltzTraP2 26.3.1", "known_error": "We have no test with 4f electrons in the core, and in our tests against HSE06 with spin–orbit coupling, r²SCAN's mean masses were 8% off for the electrons of 12 semiconductors and 13% off for the holes of nine, which were mostly too light."}, "notes": ["A carrier's mass is the harmonic mean over directions.", "The distance to the next band is the least at one k-point, among the states within 0.1 eV of the edge.", "Real 4f levels, which are left out, can lie within the gap, and then take the place of a band edge.", "Values are capped at 50 mₑ. A heavier mass is only rough, and the interpolation's noise can make it far too light.", "Coordinates of k are in the reciprocal axes of the conventional cell.", "The remaining notes are on the crystal's structure and ground state.", "Nd is calculated as trivalent, with its 4f electrons held in the core, so their moment and levels are left out. Its PAW file is pslibrary's, regenerated with an added f projector that was set by agreement with VASP.", "The gap in r²SCAN is usually too narrow, but the 4f levels that are left out, above all Pr's and Tb's, can really lie inside a wide gap, and make the real one narrower still."], "caution": "Some of these results are doubtful; see the notes after them.", "values": {"electron_mass_mₑ": 2.4, "electron_masses_by_direction_mₑ": {"along b": 1.9, "at 5° from c": 2.1, "at 5° from the normal to the bc plane": 4.2}, "electron_density_of_states_mass_mₑ": 5.0, "effective_density_of_conduction_states_at_300_K_per_cm3": 2.8e+20, "conduction_bottom_at": "near k = (1, 0.29, 0)", "distance_to_the_next_conduction_band_eV": 0.46, "hole_mass_mₑ": 2.2, "hole_masses_by_direction_mₑ": {"along b": 0.77, "along c": 12, "normal to the bc plane": "over 50"}, "hole_density_of_states_mass_mₑ": 6.2, "effective_density_of_valence_states_at_300_K_per_cm3": 3.9e+20, "valence_top_at": "zone-boundary point k = (0.5, 0.5, 0)", "distance_to_the_next_valence_band_eV": 0.68}, "structure": {"cell": {"a": 13.596, "b": 4.001, "c": 6.988, "beta": 99.87}, "sites": [["Nd", "4i", 0.1073, 0, 0.3862], ["Nd", "4i", 0.3773, 0, 0.1449], ["N", "4i", 0.0658, 0, 0.6983], ["F", "4i", 0.1999, 0, 0.0936], ["F", "4i", 0.3132, 0, 0.4666], ["F", "4i", 0.431, 0, 0.8285]], "relaxed_in": "r²SCAN", "starting_structure": "a guess, made by putting other elements into another crystal's structure, and relaxing or resizing it with learned potentials"}, "ground_state": {"method": "r²SCAN", "program": "our DFT code", "energy_above_hull_meV_per_atom": 0, "magnetic_order_without_4f_moments": "none"}, "notes_on_the_results": {"notes": ["Holes, whose edge lies at the zone-boundary point k = (0.5, 0.5, 0): 0.77 mₑ along b, 12.2 along c and 670 normal to the bc plane, with a harmonic mean of 2.17. Their density-of-states mass, with all bands and valleys, is 6.21 mₑ. At the edge's own wavevector, the next band lies 0.75 eV lower. Among the states within 0.1 eV of the edge, that vertical distance falls to about 0.68 eV.", "HSE06 puts the conduction bottom at Γ, so the electrons' masses may differ from these."]}, "run_times": {"this_property": ["Our DFT code, r²SCAN single point with band energies, 2 runs (12 atoms, 60 k-points): 9 s (bands at 2 k-points) and 14 s (bands at 80 k-points) on 4 vCPUs (Intel Xeon).", "Our DFT code, r²SCAN single point with band energies, 4 runs (12 atoms, 60 k-points): from 13 s (bands at 280 k-points) to 24 s (bands at 320 k-points) on 16 vCPUs (Intel Xeon), summing to 63 s.", "BoltzTraP2, band interpolation and Boltzmann transport (12 atoms, 2 bands, 586 irreducible k-points): 5 s on 4 vCPUs (AMD EPYC).", "Together these used 19 vCPU-minutes."]}}